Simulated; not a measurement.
{"title": "Ordered monolayers of R–SH (R = octyl) on bare β-Mo₂N(001), with an N-rich top layer", "method": "Plane-wave PAW DFT in VASP 6.6.1, at 0 K with no vibrations. rev-vdW-DF2 relaxed the structures, and r²SCAN+rVV10, optB88-vdW and BEEF-vdW are single points on those. The three vdW-DFs use VASP's recommended PAW datasets at 500 eV, and r²SCAN+rVV10 harder ones at 600 eV. The single points have real-space projectors, a dipole correction and on a metal a finer mesh of k-points than the relaxations. Smearing is Gaussian, of 0.15 eV on a metal and otherwise 0.03, and energies are extrapolated to none. At each density, rigid molecules with extended chains were packed from random starts, the learned potential PET-MAD-S with D3 relaxed and varied the best of those, and DFT relaxed the lowest few. The free molecule is the lowest of up to four conformers, with its chain extended.", "known_errors": "This kind of calculation missed our marks against measured monolayers, each of which was compared at its measured density, or else at the one with the lowest energy per molecule. For 33 layers the change of work function was off by 0.5 to 0.6 eV (69 to 87%, by the functional), mostly too negative, which is about as poor as guessing one value. Only 8 of those were measured from a clean face, and there rev-vdW-DF2 was off by 0.4 eV (56%). The tilts of 22 were off by 23° (109%), mostly too large. The thicknesses of 13 were off by 18%, and the densities of 18 by 19%, both mostly too small. The energies are unchecked. A second, harder search of 55 random layers found a packing over 0.1 eV lower for 3 of them, by up to 0.3 eV (16%). It moved their changes of work function, which depend strongly on the packing, by about 0.14 eV (12%) on average, and by up to 1.6 eV. Finer k-points moved 16 layers' energies by at most 0.02 eV (0.3% on average). The layer is a perfect crystal with at most three molecules in its cell, on a flat face. So small a cell can space the heads unevenly, which overstates a layer's crowding. A real layer has disordered chains, domains and pinholes, and may rebuild the face, as thiolates do on Cu, Ag and Au by binding adatoms. The search started from the stated form of the head, with acidic protons free to move, so another form may be lower. No barrier to forming the layer, or to its falling apart, was calculated. The energies leave out the entropy that a gas loses on binding, and any solvent, so they don't by themselves say which density forms. ", "face": {"name": "bare β-Mo₂N(001), with an N-rich top layer", "made": "The slab was cut from the bulk crystal, with 4 atomic layers. The lowest 2 are held at the bulk's places. A wide search with a learned potential then found this form, in which the second layer's N have moved up into the top one. In rev-vdW-DF2, in our DFT code and a larger cell, it's 1.7 eV per nm² lower than the relaxed cut. It keeps the lattice constants of r²SCAN+rVV10, and was relaxed again in each layer's own cell.", "caveat": "In r²SCAN+rVV10 this slab can have weak magnetic moments, which may be an artefact of the functional. The values here are with no spin. A layer may bind the face as it was cut so much more strongly as to undo this form, which the search didn't try."}, "molecule": {"formula": "C₈H₁₈S", "smiles": "SCCCCCCCC", "R": "octyl"}, "equation": "R–SH → RS* + ½ H₂", "notation": "* marks what is on the face, and a negative energy is downhill from the clean face and the gas. A tilt is from the face's normal, and the thickness runs from the clean face's highest atom to each molecule's highest, both other than H, and is averaged over the cell's molecules. The change of work function is that of the vacuum level over the face, against that under the slab.", "layers": [{"molecules_per_nm²": 5.54, "area_per_molecule_Å²": 18.0, "molecules_in_the_cell": 1, "k_points": "10×10", "energy_of_the_equation_per_molecule_eV": {"rev-vdW-DF2": -2.16, "r²SCAN+rVV10": -2.27, "optB88-vdW": -2.44, "BEEF-vdW": -1.57}, "energy_per_area_in_rev-vdW-DF2_eV_per_nm²": -12.0, "change_of_work_function_eV": {"rev-vdW-DF2": -0.05, "r²SCAN+rVV10": 0.2, "optB88-vdW": 0.01, "BEEF-vdW": 0.15}, "work_function_of_the_clean_slab_eV": {"rev-vdW-DF2": 4.0, "r²SCAN+rVV10": 3.64, "optB88-vdW": 4.01, "BEEF-vdW": 3.96}, "tilt_of_each_tail_degrees": [23], "thickness_Å": 11.4, "gauche_bonds_within_the_cell's_tails": 0, "each_molecule's_bonds_to_the_face_Å": ["S–Mo 2.57, S–Mo 2.58"], "packings_relaxed_with_the_potential": 50, "DFT's_other_packings_above_it_eV_per_molecule": [0.01]}, {"molecules_per_nm²": 3.69, "area_per_molecule_Å²": 27.1, "molecules_in_the_cell": 2, "k_points": "5×7", "energy_of_the_equation_per_molecule_eV": {"rev-vdW-DF2": -2.19, "r²SCAN+rVV10": -2.33, "optB88-vdW": -2.45, "BEEF-vdW": -1.7}, "energy_per_area_in_rev-vdW-DF2_eV_per_nm²": -8.1, "change_of_work_function_eV": {"rev-vdW-DF2": -0.06, "r²SCAN+rVV10": 0.18, "optB88-vdW": 0.0, "BEEF-vdW": 0.1}, "work_function_of_the_clean_slab_eV": {"rev-vdW-DF2": 4.0, "r²SCAN+rVV10": 3.64, "optB88-vdW": 4.01, "BEEF-vdW": 3.96}, "tilt_of_each_tail_degrees": [53, 49], "thickness_Å": 8.5, "gauche_bonds_within_the_cell's_tails": 0, "each_molecule's_bonds_to_the_face_Å": ["S–Mo 2.54, S–Mo 2.62", "S–Mo 2.53, S–Mo 2.66"], "packings_relaxed_with_the_potential": 80, "DFT's_other_packings_above_it_eV_per_molecule": [0.01, 0.07]}], "between_the_densities": {"molecules_per_nm²_with_the_lowest_energy_per_molecule": {"rev-vdW-DF2": 3.69, "r²SCAN+rVV10": 3.69, "optB88-vdW": 3.69, "BEEF-vdW": 3.69}, "one_density_is_within_0.05_eV_of_the_lowest_in_every_method": true, "energy_of_each_added_molecule_eV": {"from 3.69 to 5.54 per nm²": {"rev-vdW-DF2": -2.1, "r²SCAN+rVV10": -2.2, "optB88-vdW": -2.4, "BEEF-vdW": -1.3}}, "note": "An added molecule's energy is a small difference between two layers, which magnifies their errors several times."}, "structure_of_one_layer": {"molecules_per_nm²": 5.54, "cell_Å": [[3.004, -3.004, 0.0], [3.004, 3.004, 0.0], [0.0, 0.0, 36.0]], "atoms_Å": ["Mo 3.00 0.00 1.00 held", "N 1.50 -1.50 1.11 held", "Mo 0.00 0.00 1.22 held", "Mo 1.50 1.50 2.97 held", "N 3.00 0.00 3.09 held", "Mo 1.50 -1.50 3.20 held", "Mo 3.03 3.00 5.04", "Mo 3.06 -0.02 5.13", "Mo 1.54 -1.69 7.07", "N 3.21 2.99 7.05", "Mo 1.54 1.66 7.05", "N 2.88 -0.02 7.17", "S 4.83 -0.04 9.24", "C 3.40 -0.09 10.38", "C 3.66 0.82 11.58", "C 2.60 0.68 12.68", "C 2.90 1.54 13.90", "C 1.89 1.36 15.04", "C 2.20 2.21 16.27", "C 1.22 1.98 17.43", "C 1.51 2.83 18.67", "H 3.30 -1.14 10.69", "H 2.48 0.20 9.84", "H 3.71 1.87 11.24", "H 4.65 0.57 12.01", "H 2.54 -0.39 12.99", "H 1.61 0.94 12.27", "H 2.94 2.60 13.61", "H 3.91 1.29 14.28", "H 0.88 1.60 14.67", "H 1.86 0.29 15.33", "H 3.23 2.00 16.62", "H 2.19 3.28 15.99", "H 1.24 0.91 17.71", "H 0.19 2.19 17.08", "H 1.47 3.91 18.44", "H 0.78 2.63 19.47", "H 2.52 2.62 19.07"]}, "run_times": ["rev-vdW-DF2 relaxation of a molecule in VASP, with the learned potential PET-MAD-S choosing the steps, 2 runs (27 atoms): 268 to 273 s each on 32 vCPUs (AMD EPYC).", "single points of a molecule in VASP, in rev-vdW-DF2, optB88-vdW, BEEF-vdW (27 atoms): 271 s on 32 vCPUs (AMD EPYC).", "single points of a molecule in VASP, in r²SCAN+rVV10 (27 atoms): 659 s on 32 vCPUs (AMD EPYC).", "rev-vdW-DF2 relaxation of a molecule in VASP, with the learned potential PET-MAD-S choosing the steps (2 atoms): 160 s on 8 vCPUs (AMD EPYC).", "single points of a molecule in VASP, in rev-vdW-DF2, optB88-vdW, BEEF-vdW (2 atoms): 206 s on 8 vCPUs (AMD EPYC).", "single points of a molecule in VASP, in r²SCAN+rVV10 (2 atoms): 183 s on 8 vCPUs (AMD EPYC).", "search over packings with the learned potential PET-MAD-S and D3 (38 atoms): 160 s on 16 vCPUs (AMD EPYC).", "rev-vdW-DF2 relaxation in VASP, with the learned potential PET-MAD-S choosing the steps, 6 runs (12 to 38 atoms): 428 to 3,757 s each on 16 vCPUs (AMD EPYC, Intel Xeon).", "single points in VASP, in rev-vdW-DF2, optB88-vdW, BEEF-vdW, 3 runs (12 to 38 atoms): 614 to 3,283 s each on 16 vCPUs (AMD EPYC, Intel Xeon).", "single points in VASP, in r²SCAN+rVV10, 4 runs (12 to 88 atoms): 955 to 5,294 s each on 32 vCPUs (AMD EPYC, Intel Xeon).", "single points in VASP, in rev-vdW-DF2, with spin (38 atoms): 701 s on 16 vCPUs (AMD EPYC).", "search over packings with the learned potential PET-MAD-S and D3 (88 atoms): 636 s on 32 vCPUs (AMD EPYC).", "rev-vdW-DF2 relaxation in VASP, with the learned potential PET-MAD-S choosing the steps, 3 runs (88 atoms): 2,602 to 2,994 s each on 32 vCPUs (AMD EPYC, Intel Xeon).", "single points in VASP, in rev-vdW-DF2, optB88-vdW, BEEF-vdW (88 atoms): 4,038 s on 32 vCPUs (AMD EPYC).", "single points in VASP, in rev-vdW-DF2, with spin (88 atoms): 8,749 s on 32 vCPUs (AMD EPYC)."]}